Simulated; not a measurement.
{"material": "P6₃/mmc LiO(10-12) on P4/nmm BaHCl(001)", "family": "junctions of semiconductors and insulators", "design": {"substrate": "BaHCl", "film": "LiO", "fit": 1}, "method": "One abrupt interface between two stoichiometric slabs in vacuum, at 0 K, with the film strained to the substrate. Indices are on the axes of each space group's standard setting. Each crystal was relaxed beforehand in r²SCAN+rVV10 in VASP. The learned potential PET-MAD ranked its faces and endings, and with D3 chose the arrangement, and but for magnetic metals and some other magnets set the film's thinning and inner displacements and each slab's far face, which DFT holds as they are. r²SCAN+rVV10 in our DFT code (PAW, 480 eV, dipole correction) relaxed up to 6 Å on each side of the interface, and the same atoms of each slab alone, for up to three pairs of endings. The values are those of the pair whose joined cell has the lowest energy in that DFT, once their unlike far faces are allowed for. The joined cells have the same atoms, and what one far face costs more than another is taken from single points of the same method, on slabs as wide as one repeat of the ending, which have those far faces, as the potential relaxed them, under the same top. Band edges are those of the unstrained bulk crystals in HSE06, plus any spin–orbit shift, lined up by the atoms' potentials in each slab's middle, and followed to the interface along any field there. The spin–orbit shifts of BaHCl are from r²SCAN in VASP.", "check_against_measurements": {"summary": "The valence offsets were compared with published measurements on 103 pairs, whatever face was measured, and the conduction offsets on 40, many of them derived from measured gaps. They were 0.91 and 0.93 eV off (root mean square). Half of the valence offsets were within 0.38 eV, but 19 missed by over 1 eV, and the worst by 3.9 eV. Sorted afterwards, those with a face that is said to be made neutral by a partly filled plane, or with a warning of a field, did no better than predicting no change, and those with a gap of over 6 eV were about 1.2 eV off. The work and the dipole are unchecked. About a fifth of the library was added after this comparison: most of its magnets, ordered alloys and semimetals, every crystal of over 24 atoms, and those with Pr, Nd or a noble gas.", "properties": {"valence offset": {"bar": "missed, with a mean error in a change of 0.92 eV, against a bar of 0.35 and 1.76 for predicting no change", "least_change_taken_as_resolved": "0.95 eV"}, "conduction offset": {"bar": "missed, with a mean error in a change of 0.70 eV, against a bar of 0.35 and 1.42 for predicting no change", "least_change_taken_as_resolved": "0.95 eV"}}}, "warnings": ["Nothing tests how far the two crystals would react in time, or whether this interface could be grown. Other faces, endings or oxygen contents can give very different values."], "caution": "Some of these results are doubtful; see the notes after them.", "substrate": {"formula": "BaHCl", "space_group": "P4/nmm", "lattice_lengths_A": [4.369, 4.369, 7.188], "face": "(001)", "cells_in_the_ending": 1, "outer_planes_before_relaxing": "Cl, Ba at 1.0 Å, H₂ at 2.5 Å", "on_the_relaxed_bare_face": "each element's outermost atom lies at a depth of 0.0 Å for Cl, 1.0 Å for Ba and 2.5 Å for H", "hse06_gap_eV": 4.43, "r2scan_rvv10_gap_without_spin_orbit_coupling_eV": 3.65, "spin_orbit_coupling_included": true, "bare_ionisation_energy_eV": 6.4, "bare_electron_affinity_eV": 1.97}, "film": {"formula": "LiO", "space_group": "P6_3/mmc", "lattice_lengths_A": [3.1, 3.1, 7.562], "face": "(10-12)", "cells_in_the_ending": 1, "outer_planes_before_relaxing": "LiO, Li at 0.4 Å, O at 1.2 Å, O at 1.7 Å (the cut goes through a plane of Li₂O₂, and leaves it partly filled, with LiO)", "on_the_relaxed_bare_face": "each element's outermost atom lies at a depth of 0.0 Å for O and 0.3 Å for Li", "note": "The lattice lengths are the unstrained crystal's, and the bare levels the strained film's.", "hse06_gap_eV": 4.36, "r2scan_rvv10_gap_without_spin_orbit_coupling_eV": 2.72, "spin_orbit_coupling_included": false, "bare_ionisation_energy_eV": 5.44, "bare_electron_affinity_eV": 1.08}, "fit": "2 cells of LiO(10-12) on 3 of BaHCl(001), with [1-210] along [110], in 57.3 Å² and 182 atoms; the film is strained by −0.1% and −0.4% in the plane and +0.3% along its normal", "values": {"valence_offset_eV": 0.84, "conduction_offset_eV": 0.77, "work_of_separation_J_per_m2": 0.54, "shortest_distance_across_A": 2.45, "interface_dipole_eV": -0.12, "alignment": "staggered (type II), with the lower conduction edge in BaHCl and the higher valence edge in LiO"}, "standard_errors": {}, "definitions": {"valence_offset_eV": "The film's valence edge less the substrate's.", "conduction_offset_eV": "The film's conduction edge less the substrate's.", "work_of_separation_J_per_m2": "The energy to part the interface into two relaxed slabs, with the film still strained.", "shortest_distance_across_A": "The shortest distance between an atom of the substrate and one of the film.", "interface_dipole_eV": "How far joining raises the film's levels against the substrate's, from where a common vacuum level puts them."}, "search": ["the learned potential PET-MAD, with D3's dispersion, relaxed 32 placings of 2 pairs of endings, and has a work of separation of 0.66 J/m² for this one", "BaHCl ends, before relaxing and in one cell of its face, in Cl, Ba at 1.0 Å, H₂ at 2.5 Å", "LiO ends, before relaxing and in one cell of its face, in LiO, Li at 0.4 Å, O at 1.2 Å, O at 1.7 Å (the cut goes through a plane of Li₂O₂, and leaves it partly filled, with LiO)"], "other_endings": ["in the same DFT with LiO ending in O, LiO at 0.6 Å, Li₂O at 0.8 Å, Li at 1.2 Å, which ranks 0.14 J/m² behind: valence offset −0.44 eV, conduction offset −0.51 eV, dipole −0.55 eV and work of separation 0.68 J/m², with a bare ionisation energy of 6.29 eV for LiO and Li–Cl nearest across (its joined cell's furthest atom, of Cl, moved 1.22 Å; less sure, for a rearranged joined cell)"], "bonding": "shortest distance across 2.45 Å (Li–Cl, the film's atom first); contacts within 1.17 times their covalent radii and 0.7 Å of both atoms' shortest: Li–Cl 5.2 per nm² at 2.45–2.65 Å, O–Ba 3.5 per nm² at 2.60–2.67 Å", "structure": {"cell_A": [[4.369, 4.369, 0.0], [-8.738, 4.369, 0.0], [0.0, 0.0, 53.76]], "symbols": "Cl Ba H H Ba Cl Cl Ba H H Ba Cl Cl Ba H H Ba Cl Cl Ba H H Ba Cl Cl Ba H H Ba Cl Cl Ba H H Ba Cl Cl Ba H H Ba Cl Cl Ba H H Ba Cl Cl Ba H H Ba Cl Li O Li O O Li O Li Li O Li O O Li O Li Li O Li O O Li O Li Li O Li O O Li O Li Li O Li O O Li O Li Li O Li O O Li O Li Li O Li O O Li O Li Li O Li O O Li O Li Li O Li O O Li O Li Li O Li O O Li O Li Li O Li O O Li O Li Li O Li O O Li O Li Li O Li O O Li O Li Li O Li O O Li O Li Li O Li O O Li O Li Li O Li O O Li O Li", "substrate_atoms": 54, "positions_from_the_learned_potential_A": [[-2.18, 4.37, 7.38], [-4.37, 6.55, 8.41], [-4.37, 4.37, 9.91], [-2.19, 6.55, 9.91], [-2.19, 4.37, 11.39], [-4.37, 6.55, 12.39], [-2.18, 4.37, 14.59], [-4.37, 6.55, 15.59], [-4.37, 4.37, 17.08], [-2.18, 6.55, 17.08], [-2.18, 4.37, 18.58], [-4.37, 6.55, 19.58], [-2.18, 4.37, 21.78], [-4.36, 6.55, 22.74], [-4.37, 4.39, 24.29], [-2.21, 6.55, 24.29], [-2.2, 4.39, 25.86], [-4.45, 6.63, 27.04], [-6.55, 4.37, 7.38], [0.0, 2.18, 8.41], [-4.37, 8.73, 9.91], [2.18, 2.18, 9.91], [-6.56, 4.37, 11.39], [0.0, 2.18, 12.39], [-6.55, 4.37, 14.59], [0.0, 2.18, 15.59], [0.0, 0.0, 17.08], [2.18, 2.18, 17.08], [-6.55, 4.37, 18.58], [0.0, 2.18, 19.58], [-6.55, 4.37, 21.78], [-0.01, 2.19, 22.81], [-4.35, 8.7, 24.24], [-6.52, 6.53, 24.24], [-6.54, 4.36, 25.71], [0.12, 2.07, 26.59], [2.19, 4.37, 7.38], [-4.37, 2.18, 8.41], [-0.0, 4.37, 9.91], [-2.19, 2.18, 9.91], [2.18, 4.37, 11.39], [0.0, 6.55, 12.39], [2.18, 4.37, 14.59], [0.0, 6.55, 15.59], [0.0, 4.37, 17.08], [-2.18, 2.18, 17.08], [2.18, 4.37, 18.58], [0.0, 6.55, 19.58], [2.18, 4.37, 21.78], [-4.37, 2.19, 22.8], [-0.03, 4.38, 24.29], [-2.2, 2.21, 24.3], [2.18, 4.37, 25.75], [-4.47, 2.29, 26.79], [0.09, 4.3, 45.97], [2.47, 4.14, 46.38], [2.0, 2.44, 46.0], [1.82, 4.75, 45.15], [-0.88, 5.31, 44.63], [2.96, 3.64, 44.15], [-3.89, 8.31, 44.17], [-3.79, 6.02, 43.95], [0.43, 3.98, 43.74], [-4.01, 4.05, 43.91], [0.12, 6.48, 43.67], [-0.3, 0.34, 43.09], [1.31, 5.3, 42.5], [-5.7, 5.74, 42.12], [-3.82, 6.05, 41.87], [-3.88, 3.93, 41.82], [2.67, 3.94, 41.67], [0.4, 6.2, 41.67], [-2.08, 2.14, 41.35], [-4.68, 6.88, 40.93], [1.31, 3.14, 40.4], [-3.5, 5.74, 39.93], [-3.79, 3.87, 39.67], [0.5, 6.1, 39.57], [-6.05, 6.1, 39.57], [0.42, 3.97, 39.47], [2.32, 4.28, 39.2], [-2.49, 6.88, 38.73], [-5.24, 7.51, 38.21], [-1.31, 5.73, 37.74], [0.59, 6.05, 37.47], [0.51, 3.91, 37.37], [-3.86, 6.09, 37.37], [2.61, 3.96, 37.27], [-4.22, 8.64, 37.01], [-4.67, 2.5, 36.54], [-5.23, 5.32, 36.01], [0.88, 5.73, 35.54], [-1.59, 1.67, 35.28], [2.7, 3.9, 35.18], [-3.85, 3.9, 35.18], [-6.12, 6.14, 35.08], [-4.22, 6.45, 34.81], [-2.48, 2.49, 34.34], [-3.04, 5.31, 33.82], [0.89, 3.52, 33.38], [2.8, 3.81, 33.11], [-6.01, 6.07, 33.02], [0.52, 6.07, 32.99], [-3.93, 6.17, 32.93], [-2.01, 6.45, 32.65], [1.92, 4.68, 32.21], [-0.84, 5.28, 31.61], [3.11, 3.5, 31.24], [-3.71, 8.14, 30.89], [-3.84, 6.09, 30.91], [0.59, 3.89, 30.88], [-3.93, 3.99, 30.76], [-4.29, 2.16, 30.43], [-0.22, 0.29, 30.01], [1.33, 5.27, 29.54], [3.14, 3.47, 28.93], [1.86, 4.72, 28.25], [-2.31, 2.21, 28.46], [-2.09, 2.11, 45.97], [0.29, 1.96, 46.38], [-0.19, 0.25, 46.0], [-0.37, 2.57, 45.15], [-3.06, 3.12, 44.63], [0.78, 1.46, 44.15], [-6.07, 6.12, 44.17], [-5.98, 3.83, 43.95], [-1.76, 1.8, 43.74], [-1.82, 6.23, 43.91], [-2.06, 4.3, 43.67], [1.89, 2.53, 43.09], [-0.88, 3.12, 42.5], [-3.52, 7.92, 42.12], [-6.0, 3.86, 41.87], [-1.7, 6.11, 41.82], [0.49, 1.76, 41.67], [-1.78, 4.01, 41.67], [0.1, 4.32, 41.35], [-6.86, 4.7, 40.93], [-0.88, 0.96, 40.4], [-5.69, 3.56, 39.93], [-1.6, 6.06, 39.67], [-1.68, 3.92, 39.57], [-3.87, 8.28, 39.57], [-1.76, 1.78, 39.47], [0.14, 2.1, 39.2], [-4.67, 4.69, 38.73], [-7.42, 5.32, 38.21], [-3.5, 3.55, 37.74], [-1.6, 3.86, 37.47], [-1.68, 1.73, 37.37], [-6.05, 3.91, 37.37], [0.43, 1.78, 37.27], [-6.41, 6.46, 37.01], [-2.48, 4.68, 36.54], [-3.05, 7.5, 36.01], [-1.31, 3.54, 35.54], [0.6, 3.86, 35.28], [0.52, 1.72, 35.18], [-1.67, 6.09, 35.18], [-3.94, 8.32, 35.08], [-6.4, 4.27, 34.81], [-0.29, 4.68, 34.34], [-5.23, 3.13, 33.82], [-1.28, 1.35, 33.38], [0.6, 1.64, 33.08], [-3.83, 8.24, 33.02], [-1.66, 3.89, 32.94], [-6.11, 3.99, 32.93], [-4.19, 4.26, 32.65], [-0.27, 2.5, 32.17], [-3.03, 3.08, 31.61], [0.97, 1.28, 31.24], [-5.9, 5.95, 30.89], [-6.04, 3.92, 30.9], [-1.65, 1.64, 30.89], [-1.74, 6.17, 30.75], [-2.11, 4.34, 30.29], [1.96, 2.46, 30.01], [-0.87, 3.11, 29.36], [0.49, 1.76, 29.0], [-1.71, 3.93, 28.39], [-0.01, 4.59, 28.46]], "relaxed_positions_A": [[-2.18, 4.37, 7.38], [-4.37, 6.55, 8.41], [-4.37, 4.37, 9.91], [-2.19, 6.55, 9.91], [-2.19, 4.37, 11.39], [-4.37, 6.55, 12.39], [-2.18, 4.37, 14.59], [-4.37, 6.55, 15.59], [-4.37, 4.37, 17.08], [-2.18, 6.55, 17.08], [-2.18, 4.37, 18.58], [-4.37, 6.55, 19.58], [-2.18, 4.37, 21.78], [-4.36, 6.55, 22.73], [-4.38, 4.4, 24.27], [-2.22, 6.57, 24.27], [-2.22, 4.41, 25.83], [-4.46, 6.65, 26.98], [-6.55, 4.37, 7.38], [0.0, 2.18, 8.41], [-4.37, 8.73, 9.91], [2.18, 2.18, 9.91], [-6.56, 4.37, 11.39], [0.0, 2.18, 12.39], [-6.55, 4.37, 14.59], [0.0, 2.18, 15.59], [0.0, 0.0, 17.08], [2.18, 2.18, 17.08], [-6.55, 4.37, 18.58], [0.0, 2.18, 19.58], [-6.55, 4.37, 21.78], [-0.01, 2.19, 22.79], [-4.34, 8.7, 24.22], [-6.52, 6.53, 24.22], [-6.55, 4.36, 25.72], [0.1, 2.09, 26.6], [2.19, 4.37, 7.38], [-4.37, 2.18, 8.41], [-0.0, 4.37, 9.91], [-2.19, 2.18, 9.91], [2.18, 4.37, 11.39], [0.0, 6.55, 12.39], [2.18, 4.37, 14.59], [0.0, 6.55, 15.59], [0.0, 4.37, 17.08], [-2.18, 2.18, 17.08], [2.18, 4.37, 18.58], [0.0, 6.55, 19.58], [2.18, 4.37, 21.78], [-4.38, 2.2, 22.78], [-0.04, 4.39, 24.27], [-2.2, 2.23, 24.27], [2.18, 4.38, 25.68], [-4.45, 2.27, 26.78], [0.11, 4.28, 46.03], [2.49, 4.12, 46.44], [2.01, 2.41, 46.05], [1.84, 4.73, 45.21], [-0.86, 5.28, 44.69], [2.98, 3.62, 44.21], [-3.87, 8.29, 44.23], [-3.78, 6.0, 44.01], [0.45, 3.96, 43.79], [-3.99, 4.03, 43.97], [0.14, 6.46, 43.73], [-0.28, 0.32, 43.15], [1.33, 5.28, 42.56], [-5.68, 5.72, 42.18], [-3.8, 6.03, 41.93], [-3.86, 3.91, 41.87], [2.69, 3.92, 41.73], [0.42, 6.18, 41.73], [-2.07, 2.12, 41.41], [-4.66, 6.86, 40.99], [1.32, 3.12, 40.46], [-3.49, 5.72, 39.99], [-3.77, 3.85, 39.73], [0.52, 6.08, 39.62], [-6.03, 6.08, 39.62], [0.44, 3.95, 39.53], [2.34, 4.26, 39.26], [-2.47, 6.85, 38.79], [-5.22, 7.49, 38.27], [-1.3, 5.71, 37.8], [0.61, 6.03, 37.53], [0.53, 3.89, 37.43], [-3.84, 6.07, 37.43], [2.63, 3.94, 37.33], [-4.21, 8.62, 37.07], [-4.65, 2.48, 36.6], [-5.22, 5.3, 36.07], [0.89, 5.71, 35.6], [-1.57, 1.65, 35.34], [2.72, 3.88, 35.23], [-3.84, 3.88, 35.23], [-6.1, 6.12, 35.14], [-4.2, 6.43, 34.87], [-2.46, 2.47, 34.4], [-3.03, 5.29, 33.88], [0.9, 3.51, 33.42], [2.81, 3.8, 33.14], [-6.0, 6.05, 33.06], [0.54, 6.05, 33.02], [-3.91, 6.15, 32.98], [-1.99, 6.43, 32.69], [1.93, 4.67, 32.25], [-0.84, 5.27, 31.63], [3.11, 3.49, 31.26], [-3.71, 8.14, 30.9], [-3.84, 6.08, 30.93], [0.58, 3.89, 30.88], [-3.94, 3.98, 30.79], [-4.28, 2.16, 30.44], [-0.21, 0.28, 30.03], [1.32, 5.28, 29.53], [3.13, 3.47, 28.93], [1.86, 4.71, 28.25], [-2.29, 2.19, 28.43], [-2.08, 2.09, 46.03], [0.31, 1.94, 46.44], [-0.17, 0.23, 46.05], [-0.35, 2.55, 45.21], [-3.04, 3.1, 44.69], [0.79, 1.43, 44.21], [-6.06, 6.1, 44.23], [-5.96, 3.81, 44.01], [-1.74, 1.78, 43.79], [-1.8, 6.21, 43.97], [-2.04, 4.28, 43.73], [1.9, 2.51, 43.15], [-0.86, 3.09, 42.56], [-3.5, 7.9, 42.18], [-5.99, 3.84, 41.93], [-1.68, 6.09, 41.87], [0.51, 1.74, 41.73], [-1.76, 3.99, 41.73], [0.12, 4.3, 41.41], [-6.85, 4.68, 40.99], [-0.86, 0.94, 40.46], [-5.67, 3.53, 39.99], [-1.58, 6.03, 39.73], [-1.66, 3.9, 39.62], [-3.85, 8.26, 39.62], [-1.75, 1.76, 39.53], [0.16, 2.08, 39.26], [-4.66, 4.67, 38.79], [-7.41, 5.3, 38.27], [-3.48, 3.53, 37.8], [-1.58, 3.84, 37.53], [-1.66, 1.71, 37.43], [-6.03, 3.89, 37.43], [0.44, 1.76, 37.33], [-6.39, 6.44, 37.07], [-2.46, 4.66, 36.6], [-3.03, 7.48, 36.07], [-1.29, 3.52, 35.6], [0.61, 3.84, 35.34], [0.53, 1.7, 35.23], [-1.65, 6.07, 35.23], [-3.92, 8.3, 35.14], [-6.39, 4.25, 34.87], [-0.27, 4.66, 34.4], [-5.21, 3.1, 33.88], [-1.28, 1.33, 33.42], [0.62, 1.62, 33.11], [-3.82, 8.23, 33.06], [-1.64, 3.87, 32.98], [-6.09, 3.97, 32.98], [-4.18, 4.24, 32.69], [-0.26, 2.49, 32.2], [-3.03, 3.07, 31.63], [0.96, 1.28, 31.26], [-5.9, 5.94, 30.91], [-6.04, 3.91, 30.93], [-1.65, 1.65, 30.88], [-1.74, 6.17, 30.79], [-2.11, 4.34, 30.3], [1.96, 2.45, 30.04], [-0.87, 3.1, 29.38], [0.49, 1.76, 28.99], [-1.71, 3.93, 28.41], [0.0, 4.57, 28.43]], "largest_force_eV_per_A": 0.02}, "notes_on_the_results": {"warnings": ["LiO's bare levels, and so the dipole, are those of its partly filled plane, and may be far from a real surface's. So may the line-up, where the crystals hardly bond.", "The joined cell has rearranged, moving an atom of O in LiO by 2.0 Å, and another search could end elsewhere.", "Alone, the slab of LiO has rearranged, moving an atom of O by 1.6 Å, much as in the joined cell. Its bare levels are that slab's, and the work is measured against it.", "The comparison with measurements ranked the pairs of endings by their works of separation less the learned potential's costs of cutting their faces, and wasn't repeated with this ranking."]}, "run_times": ["structure search with the learned potential PET-MAD and D3 (182 atoms): 297 s on 16 vCPUs (Intel Xeon).", "r²SCAN+rVV10 potentials and edges of a bulk crystal in our DFT code, 2 runs (6 to 8 atoms): 4 to 5 s each on 16 vCPUs (AMD EPYC).", "HSE06 band edges of a bulk crystal in our DFT code, 2 runs (6 to 8 atoms): 3 to 6 s each on 16 vCPUs (AMD EPYC).", "r²SCAN+rVV10 relaxation of a slab in our DFT code, 5 runs (54 to 182 atoms): 35 to 1,367 s each on 16 vCPUs (Intel Xeon).", "r²SCAN+rVV10 single point of a slab in our DFT code, 5 runs (54 to 182 atoms): 24 to 245 s each on 16 vCPUs (Intel Xeon).", "r²SCAN+rVV10 single points of two or three slabs that differ in their far faces, for the ranking, in our DFT code (64 to 72 atoms): 58 s on 16 vCPUs (Intel Xeon).", "HSE06 band edges of BaHCl, at listed points and over the zone, in our DFT code (6 atoms): 9 s on 16 vCPUs (Intel Xeon).", "HSE06 band edges of LiO, at listed points and over the zone, in our DFT code (8 atoms): 9 s on 16 vCPUs (Intel Xeon)."]}